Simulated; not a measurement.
{"series": "Single impacts of Ar at 15 eV on bare TiN(100), along the normal", "what_changes": "the aim", "about": "These values are gathered from the members' own records, and the series may have further members that aren't given here. A pair of members is compared in the methods that have both. The methods disagree on it if two put it in opposite orders, each by more than any stated margin, and it's otherwise too close to tell if one is within that margin. Signs are counted likewise. A percentage is null where the mean size is within the margin. Agreement between methods doesn't show that they're right.", "quantities": [{"quantity": "the share of its energy that the projectile takes away, in %", "methods_and_checks": ["Each value is from one trajectory of a neutral atom into a slab at rest, by Born–Oppenheimer dynamics in VASP in the functional that is named. It hasn't been checked against measurements. The periodic cells are small, which can change what leaves and the damage. Such cells were tested against much larger ones with Ar, on a learned potential. Where either cell lost an atom off its top, both lost as many in about 70%. The counts of broken bonds differed by 28% of their mean. Bonds are judged by distance."], "members": [{"member": "a point 0.1 Å from the highest Ti atom", "note": "In r²SCAN: The Ar is reflected, and keeps 2.61 eV (17.4% of its energy). Nothing else leaves within 214 fs. No bond is left broken or new.", "r²SCAN": 17.4}, {"member": "a point 0.1 Å from the highest atom, which is N", "note": "In r²SCAN: The Ar is reflected, and keeps 4.85 eV (32.3% of its energy). Nothing else leaves within 204 fs. No bond is left broken or new.", "r²SCAN": 32.3}, {"member": "a point 0.1 Å from the middle of the widest gap between the top atoms", "note": "In r²SCAN: The Ar is reflected, and keeps 4.09 eV (27.2% of its energy). Nothing else leaves within 209 fs. No bond is left broken or new.", "r²SCAN": 27.2}, {"member": "point 1 of an evenly scattered sequence", "note": "In r²SCAN: The Ar is reflected, and keeps 3.96 eV (26.4% of its energy). Nothing else leaves within 205 fs. No bond is left broken or new.", "r²SCAN": 26.4}]}, {"quantity": "the projectile's greatest depth beneath the host's highest atom, in Å", "methods_and_checks": ["Each value is from one trajectory of a neutral atom into a slab at rest, by Born–Oppenheimer dynamics in VASP in the functional that is named. It hasn't been checked against measurements."], "members": [{"member": "a point 0.1 Å from the highest Ti atom", "r²SCAN": -1.29}, {"member": "a point 0.1 Å from the highest atom, which is N", "r²SCAN": -1.02}, {"member": "a point 0.1 Å from the middle of the widest gap between the top atoms", "r²SCAN": -0.84}, {"member": "point 1 of an evenly scattered sequence", "r²SCAN": -1.01}]}, {"quantity": "the greatest kinetic energy of any of the slab's atoms, in eV", "methods_and_checks": ["Each value is from one trajectory of a neutral atom into a slab at rest, by Born–Oppenheimer dynamics in VASP in the functional that is named. It hasn't been checked against measurements."], "members": [{"member": "a point 0.1 Å from the highest Ti atom", "r²SCAN": 7.3}, {"member": "a point 0.1 Å from the highest atom, which is N", "r²SCAN": 3.4}, {"member": "a point 0.1 Å from the middle of the widest gap between the top atoms", "r²SCAN": 1.87}, {"member": "point 1 of an evenly scattered sequence", "r²SCAN": 3.68}]}, {"quantity": "the potential energy at the step with the greatest force on the projectile, in eV", "methods_and_checks": ["Single points in VASP on structures from one r²SCAN trajectory for each member, counted from the slab at rest and the projectile far away. All the methods share those structures, and what an impact leaves is partly chance, so their agreement doesn't make a jump between members a trend. No such energy has been checked against a measurement."], "members": [{"member": "a point 0.1 Å from the highest Ti atom", "r²SCAN": 9.86, "r²SCAN+rVV10": 9.66, "PBEsol": 9.21, "RPBE": 10.43}, {"member": "a point 0.1 Å from the highest atom, which is N", "r²SCAN": 10.09, "r²SCAN+rVV10": 9.86, "PBEsol": 9.3, "RPBE": 10.63}, {"member": "a point 0.1 Å from the middle of the widest gap between the top atoms", "r²SCAN": 9.4, "r²SCAN+rVV10": 9.18, "PBEsol": 8.6, "RPBE": 10.14}, {"member": "point 1 of an evenly scattered sequence", "r²SCAN": 9.33, "r²SCAN+rVV10": 9.12, "PBEsol": 8.62, "RPBE": 10.01}], "agreement": {"margin": 0.2, "all methods": {"on_each_member's_sign": {"agree": 4, "disagree": 0}, "on_each_pair's_order": {"agree": 4, "disagree": 0, "too_close_to_tell": 2}}, "r²SCAN+rVV10 against r²SCAN": {"on_each_member's_sign": {"agree": 4, "disagree": 0}, "on_each_pair's_order": {"agree": 4, "disagree": 0, "too_close_to_tell": 2}, "mean_difference": -0.215, "mean_absolute_difference_as_percent_of_the_mean_size": 2.2, "mean_absolute_difference_in_changes_between_members_as_percent_of_their_mean_size": 3.6}, "PBEsol against r²SCAN": {"on_each_member's_sign": {"agree": 4, "disagree": 0}, "on_each_pair's_order": {"agree": 4, "disagree": 0, "too_close_to_tell": 2}, "mean_difference": -0.737, "mean_absolute_difference_as_percent_of_the_mean_size": 7.6, "mean_absolute_difference_in_changes_between_members_as_percent_of_their_mean_size": 19.3}, "RPBE against r²SCAN": {"on_each_member's_sign": {"agree": 4, "disagree": 0}, "on_each_pair's_order": {"agree": 4, "disagree": 0, "too_close_to_tell": 2}, "mean_difference": 0.633, "mean_absolute_difference_as_percent_of_the_mean_size": 6.5, "mean_absolute_difference_in_changes_between_members_as_percent_of_their_mean_size": 25.9}}}]}